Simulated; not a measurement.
{"material": "F-43m InAs(100) on P4mm BaTiO₃(100)", "family": "junctions of semiconductors and insulators", "design": {"substrate": "BaTiO3", "film": "InAs", "fit": 1}, "method": "One abrupt interface between two stoichiometric slabs in vacuum, at 0 K, with the film strained to the substrate. Indices are on the axes of each space group's standard setting. Each crystal was relaxed beforehand in r²SCAN+rVV10 in VASP. The learned potential PET-MAD ranked its faces and endings, and with D3 chose the arrangement, and but for magnetic metals and some other magnets set the film's thinning and inner displacements and each slab's far face, which DFT holds as they are. r²SCAN+rVV10 in our DFT code (PAW, 480 eV, dipole correction) relaxed up to 6 Å on each side of the interface, and the same atoms of each slab alone, for up to three pairs of endings. The values are those of the pair with the highest work of separation less the cost of its two cuts, which is the potential's less what the bare slabs gain in DFT. Band edges are those of the unstrained bulk crystals in HSE06, plus any spin–orbit shift from r²SCAN in VASP, lined up by the atoms' potentials in each slab's middle, and followed to the interface along any field there.", "check_against_measurements": {"summary": "The valence offsets were compared with published measurements on 103 pairs, whatever face was measured, and the conduction offsets on 40, many of them derived from measured gaps. They were 0.91 and 0.93 eV off (root mean square). Half of the valence offsets were within 0.38 eV, but 19 missed by over 1 eV, and the worst by 3.9 eV. Sorted afterwards, those with a face that is said to be made neutral by a partly filled plane, or with a warning of a field, did no better than predicting no change, and those with a gap of over 6 eV were about 1.2 eV off. The work and the dipole are unchecked. About a fifth of the library was added after this comparison: most of its magnets, ordered alloys and semimetals, every crystal of over 24 atoms, and those with Pr, Nd or a noble gas.", "properties": {"valence offset": {"bar": "missed, with a mean error in a change of 0.92 eV, against a bar of 0.35 and 1.76 for predicting no change", "least_change_taken_as_resolved": "0.95 eV"}, "conduction offset": {"bar": "missed, with a mean error in a change of 0.70 eV, against a bar of 0.35 and 1.42 for predicting no change", "least_change_taken_as_resolved": "0.95 eV"}}}, "known_limit": "Our DFT code often warns that a k-mesh, which is shifted off Γ, lacks the crystal's symmetry. For 107 bulk crystals with that warning, the HSE06 gaps were within 0.1 eV of VASP's. Its effect on the slabs is untested.", "warnings": ["Nothing tests how far the two crystals would react in time, or whether this interface could be grown. Other faces, endings or oxygen contents can give very different values."], "caution": "Some of these results are doubtful; see the notes after them.", "substrate": {"formula": "BaTiO3", "space_group": "P4mm", "lattice_lengths_A": [3.976, 3.976, 4.038], "face": "(100)", "cells_in_the_ending": 1, "outer_planes_before_relaxing": "TiO₂, BaO at 2.0 Å", "on_the_relaxed_bare_face": "each element's outermost atom lies at a depth of 0.0 Å for O, 0.1 Å for Ti and 1.9 Å for Ba", "hse06_gap_eV": 3.28, "r2scan_rvv10_gap_without_spin_orbit_coupling_eV": 2.21, "spin_orbit_coupling_included": true, "bare_ionisation_energy_eV": 7.46, "bare_electron_affinity_eV": 4.17}, "film": {"formula": "InAs", "space_group": "F-43m", "lattice_lengths_A": [6.088, 6.088, 6.088], "face": "(100)", "cells_in_the_ending": 2, "outer_planes_before_relaxing": "In, As₂ at 1.5 Å", "on_the_relaxed_bare_face": "each element's outermost atom lies at a depth of 0.0 Å for In and 0.1 Å for As", "note": "The lattice lengths are the unstrained crystal's, and the bare levels the strained film's.", "hse06_gap_eV": 0.29, "r2scan_rvv10_gap_without_spin_orbit_coupling_eV": 0.12, "spin_orbit_coupling_included": true, "bare_ionisation_energy_eV": 4.95, "bare_electron_affinity_eV": 4.66}, "fit": "4 cells of InAs(100) on 5 of BaTiO₃(100), with [01-1] along [02-1], in 80.3 Å² and 189 atoms; the film is strained by +4.9% and +3.3% in the plane and −5.0% along its normal", "values": {"valence_offset_eV": 2.97, "conduction_offset_eV": -0.02, "work_of_separation_J_per_m2": 0.74, "shortest_distance_across_A": 2.24, "interface_dipole_eV": 0.46, "alignment": "between types I and II, as the two conduction edges are nearly level"}, "standard_errors": {"valence_offset_eV": 0.2, "conduction_offset_eV": 0.2, "interface_dipole_eV": 0.2}, "definitions": {"valence_offset_eV": "The film's valence edge less the substrate's.", "conduction_offset_eV": "The film's conduction edge less the substrate's.", "work_of_separation_J_per_m2": "The energy to part the interface into two relaxed slabs, with the film still strained.", "shortest_distance_across_A": "The shortest distance between an atom of the substrate and one of the film.", "interface_dipole_eV": "How far joining raises the film's levels against the substrate's, from where a common vacuum level puts them.", "standard_errors": "Rough allowances for tied endings, a field in a slab, charge in r²SCAN's bands or a semimetal's gap on the k-mesh. They aren't statistical, and leave out the method's own error."}, "search": ["the learned potential PET-MAD, with D3's dispersion, relaxed 32 placings of 4 pairs of endings, and has a work of separation of 0.77 J/m² for this one", "BaTiO₃ ends, before relaxing and in one cell of its face, in TiO₂, BaO at 2.0 Å", "InAs(100) is made neutral by a partly filled outer plane, and ends, before relaxing and in 2 cells of its face, in In, As₂ at 1.5 Å"], "other_endings": ["in the same DFT with BaTiO₃ ending in BaO, TiO₂ at 2.0 Å, which ranks 0.12 J/m² behind: valence offset +0.87 eV, conduction offset −2.12 eV, dipole +1.99 eV and work of separation 0.61 J/m², with a bare ionisation energy of 3.83 eV for BaTiO₃ and In–O nearest across (its joined cell's furthest atom, of In, moved 1.72 Å; less sure, for a rearranged joined cell)", "in the same DFT with InAs ending in As, In₂ at 1.5 Å, which ranks 0.36 J/m² behind: valence offset +2.83 eV, conduction offset −0.17 eV, dipole +0.59 eV and work of separation 0.51 J/m², with a bare ionisation energy of 5.22 eV for InAs and As–O nearest across (its joined cell's furthest atom, of As, moved 1.20 Å; less sure, for a field in a slab, a rearranged joined cell, a rearranged bare slab and the start of a reaction or of mixing)"], "bonding": "shortest distance across 2.24 Å (In–O, the film's atom first); contacts within 1.17 times their covalent radii and 0.7 Å of both atoms' shortest: In–O 5.0 per nm² at 2.24–2.34 Å, As–Ti 3.7 per nm² at 2.66–3.26 Å, In–Ti 1.2 per nm² at 2.93 Å", "structure": {"cell_A": [[-7.952, 4.038, 0.0], [-3.976, -8.076, 0.0], [0.0, 0.0, 56.0]], "symbols": "Ba O Ti O O Ba O Ti O O Ba O Ti O O Ba O Ti O O Ba O Ti O O Ba O Ti O O Ba O Ti O O Ba O Ti O O Ba O Ti O O Ba O Ti O O Ba O Ti O O Ba O Ti O O Ba O Ti O O Ba O Ti O O Ba O Ti O O Ba O Ti O O Ba O Ti O O Ba O Ti O O Ba O Ti O O Ba O Ti O O Ba O Ti O O Ba O Ti O O Ba O Ti O O Ba O Ti O O Ba O Ti O O In As As In In As As In In As As In In As As In In As As In In As As In In As As In In As As In In As As In In As As In In As As In In As As In In As As In In As As In In As As In In As As In", "substrate_atoms": 125, "positions_from_the_learned_potential_A": [[-7.94, -4.02, 7.56], [-5.97, -2.07, 7.52], [-5.95, -1.96, 9.41], [-5.97, -0.07, 9.42], [-7.96, -2.06, 9.43], [-7.95, -4.02, 11.47], [-5.97, -2.07, 11.46], [-5.96, -1.95, 13.43], [-5.96, -0.08, 13.43], [-7.95, -2.06, 13.43], [-7.95, -4.03, 15.42], [-5.96, -2.06, 15.42], [-5.96, -1.95, 17.41], [-5.96, -0.08, 17.41], [-7.95, -2.06, 17.41], [-7.95, -4.03, 19.39], [-5.96, -2.06, 19.39], [-6.01, -1.93, 21.34], [-5.94, -0.09, 21.36], [-7.91, -2.07, 21.39], [-7.99, -3.98, 23.41], [-5.96, -1.97, 23.38], [-5.88, -1.84, 25.27], [-5.81, -0.01, 25.35], [-7.7, -1.93, 25.61], [-7.94, 0.02, 7.56], [-5.97, 1.97, 7.52], [-5.95, 2.07, 9.41], [-9.94, -4.11, 9.42], [-7.96, 1.98, 9.43], [-7.95, 0.01, 11.47], [-5.97, 1.97, 11.46], [-5.96, 2.09, 13.43], [-9.94, -4.12, 13.43], [-7.95, 1.97, 13.43], [-7.95, 0.01, 15.42], [-5.96, 1.97, 15.42], [-5.96, 2.09, 17.41], [-9.94, -4.12, 17.41], [-7.95, 1.97, 17.41], [-7.95, 0.01, 19.39], [-5.96, 1.97, 19.39], [-6.03, 2.09, 21.35], [-9.94, -4.13, 21.39], [-7.91, 1.96, 21.4], [-7.99, -0.07, 23.4], [-5.88, 1.94, 23.34], [-6.1, 2.04, 25.21], [-9.96, -4.15, 25.21], [-7.87, 1.9, 25.17], [-3.97, -4.02, 7.56], [-2.0, -2.07, 7.52], [-1.97, -1.96, 9.41], [-1.99, -0.07, 9.42], [-3.98, -2.06, 9.43], [-3.97, -4.02, 11.47], [-1.99, -2.07, 11.46], [-1.99, -1.95, 13.43], [-1.99, -0.08, 13.43], [-3.98, -2.06, 13.43], [-3.98, -4.03, 15.42], [-1.99, -2.06, 15.42], [-1.99, -1.95, 17.41], [-1.99, -0.08, 17.41], [-3.98, -2.06, 17.41], [-3.98, -4.03, 19.39], [-1.99, -2.06, 19.39], [-2.05, -1.96, 21.32], [-1.97, -0.12, 21.38], [-3.93, -2.07, 21.38], [-3.98, -4.05, 23.33], [-1.97, -2.11, 23.38], [-2.08, -2.12, 25.25], [-2.01, -0.34, 25.61], [-3.91, -2.18, 25.23], [-3.97, 0.02, 7.56], [-5.97, -6.11, 7.52], [-5.95, -6.0, 9.41], [-5.97, -4.11, 9.42], [-3.98, 1.98, 9.43], [-3.97, 0.01, 11.47], [-5.97, -6.1, 11.46], [-5.96, -5.99, 13.43], [-5.96, -4.12, 13.43], [-3.98, 1.97, 13.43], [-3.98, 0.01, 15.42], [-5.96, -6.1, 15.42], [-5.96, -5.99, 17.41], [-5.96, -4.12, 17.41], [-3.98, 1.97, 17.41], [-3.98, 0.01, 19.39], [-5.96, -6.1, 19.39], [-6.03, -5.96, 21.38], [-5.94, -4.12, 21.39], [-3.93, 1.99, 21.38], [-3.93, 0.05, 23.41], [-5.95, -6.1, 23.37], [-5.99, -5.7, 25.35], [-5.95, -3.98, 25.18], [-3.84, 1.91, 25.5], [-3.97, -8.06, 7.56], [-9.95, -2.07, 7.52], [-9.92, -1.96, 9.41], [-9.94, -0.07, 9.42], [-3.98, -6.1, 9.43], [-3.97, -8.06, 11.47], [-9.94, -2.07, 11.46], [-9.94, -1.95, 13.43], [-9.94, -0.08, 13.43], [-3.98, -6.1, 13.43], [-3.98, -8.06, 15.42], [-9.94, -2.06, 15.42], [-9.94, -1.95, 17.41], [-9.94, -0.08, 17.41], [-3.98, -6.1, 17.41], [-3.98, -8.06, 19.39], [-9.94, -2.06, 19.39], [-10.01, -1.97, 21.35], [-9.92, -0.11, 21.38], [-3.93, -6.12, 21.39], [-0.1, -0.02, 23.41], [-9.93, -2.06, 23.42], [-10.2, -2.16, 25.34], [-9.87, -0.19, 25.54], [-4.02, -6.12, 25.34], [-6.98, 2.95, 48.48], [-1.25, 0.05, 48.4], [-4.74, 1.83, 48.4], [-7.97, -4.1, 46.87], [-5.99, -0.07, 46.88], [-4.0, -1.08, 45.4], [-5.98, -5.12, 45.4], [-6.98, 2.96, 43.98], [-3.01, 0.94, 43.98], [-1.02, -0.07, 42.52], [-4.99, 1.95, 42.52], [-2.01, -2.09, 41.08], [-5.99, -0.07, 41.08], [-4.0, -1.08, 39.63], [-5.99, -5.12, 39.63], [-6.98, 2.96, 38.19], [-3.01, 0.94, 38.19], [-1.02, -0.07, 36.74], [-4.99, 1.95, 36.74], [-2.01, -2.09, 35.3], [-4.0, -6.13, 35.3], [-4.0, -1.08, 33.84], [-5.99, -5.12, 33.84], [-6.98, 2.96, 32.41], [-3.01, 0.94, 32.41], [-1.02, -0.08, 30.96], [-4.95, 2.03, 30.98], [-7.94, -4.13, 29.34], [-6.01, -0.04, 29.73], [-4.45, -1.56, 28.19], [-5.98, -5.41, 28.02], [-3.28, 0.49, 27.26], [-4.99, -3.11, 48.48], [-7.22, -1.97, 48.4], [-2.76, -4.22, 48.4], [-2.01, -2.09, 46.87], [-4.0, -6.13, 46.88], [-9.97, -3.1, 45.4], [-7.97, 0.94, 45.4], [-4.99, -3.1, 43.98], [-8.97, -1.08, 43.98], [-6.98, -2.09, 42.52], [-3.01, -4.11, 42.52], [-7.98, -4.11, 41.08], [-4.0, -6.13, 41.08], [-9.96, -3.1, 39.63], [-7.98, 0.94, 39.63], [-4.99, -3.1, 38.19], [-8.97, -1.08, 38.19], [-6.98, -2.09, 36.74], [-3.01, -4.11, 36.74], [-7.98, -4.11, 35.3], [-5.99, -0.07, 35.3], [-9.96, -3.1, 33.84], [-7.98, 0.94, 33.84], [-4.99, -3.1, 32.41], [-8.97, -1.08, 32.41], [-7.02, -2.16, 30.97], [-3.01, -4.12, 30.98], [-2.05, -2.1, 29.5], [-3.95, -6.15, 29.53], [-9.87, -2.84, 27.99], [-7.62, 1.49, 28.21], [-8.51, -0.7, 27.29]], "relaxed_positions_A": [[-7.94, -4.02, 7.56], [-5.97, -2.07, 7.52], [-5.95, -1.96, 9.41], [-5.97, -0.07, 9.42], [-7.96, -2.06, 9.43], [-7.95, -4.02, 11.47], [-5.97, -2.07, 11.46], [-5.96, -1.95, 13.43], [-5.96, -0.08, 13.43], [-7.95, -2.06, 13.43], [-7.95, -4.03, 15.42], [-5.96, -2.06, 15.42], [-5.96, -1.95, 17.41], [-5.96, -0.08, 17.41], [-7.95, -2.06, 17.41], [-7.95, -4.03, 19.39], [-5.96, -2.06, 19.39], [-6.01, -1.92, 21.37], [-5.94, -0.08, 21.36], [-7.91, -2.07, 21.39], [-8.0, -3.98, 23.42], [-5.95, -1.98, 23.37], [-5.89, -1.85, 25.29], [-5.83, -0.02, 25.33], [-7.72, -1.94, 25.59], [-7.94, 0.02, 7.56], [-5.97, 1.97, 7.52], [-5.95, 2.07, 9.41], [-9.94, -4.11, 9.42], [-7.96, 1.98, 9.43], [-7.95, 0.01, 11.47], [-5.97, 1.97, 11.46], [-5.96, 2.09, 13.43], [-9.94, -4.12, 13.43], [-7.95, 1.97, 13.43], [-7.95, 0.01, 15.42], [-5.96, 1.97, 15.42], [-5.96, 2.09, 17.41], [-9.94, -4.12, 17.41], [-7.95, 1.97, 17.41], [-7.95, 0.01, 19.39], [-5.96, 1.97, 19.39], [-6.02, 2.09, 21.37], [-9.94, -4.13, 21.39], [-7.92, 1.96, 21.39], [-7.98, -0.07, 23.4], [-5.88, 1.94, 23.34], [-6.12, 2.06, 25.23], [-9.97, -4.16, 25.2], [-7.89, 1.91, 25.16], [-3.97, -4.02, 7.56], [-2.0, -2.07, 7.52], [-1.97, -1.96, 9.41], [-1.99, -0.07, 9.42], [-3.98, -2.06, 9.43], [-3.97, -4.02, 11.47], [-1.99, -2.07, 11.46], [-1.99, -1.95, 13.43], [-1.99, -0.08, 13.43], [-3.98, -2.06, 13.43], [-3.98, -4.03, 15.42], [-1.99, -2.06, 15.42], [-1.99, -1.95, 17.41], [-1.99, -0.08, 17.41], [-3.98, -2.06, 17.41], [-3.98, -4.03, 19.39], [-1.99, -2.06, 19.39], [-2.04, -1.95, 21.34], [-1.98, -0.11, 21.38], [-3.94, -2.07, 21.38], [-3.98, -4.04, 23.34], [-1.96, -2.1, 23.37], [-2.08, -2.1, 25.24], [-2.01, -0.31, 25.59], [-3.89, -2.17, 25.21], [-3.97, 0.02, 7.56], [-5.97, -6.11, 7.52], [-5.95, -6.0, 9.41], [-5.97, -4.11, 9.42], [-3.98, 1.98, 9.43], [-3.97, 0.01, 11.47], [-5.97, -6.1, 11.46], [-5.96, -5.99, 13.43], [-5.96, -4.12, 13.43], [-3.98, 1.97, 13.43], [-3.98, 0.01, 15.42], [-5.96, -6.1, 15.42], [-5.96, -5.99, 17.41], [-5.96, -4.12, 17.41], [-3.98, 1.97, 17.41], [-3.98, 0.01, 19.39], [-5.96, -6.1, 19.39], [-6.03, -5.96, 21.4], [-5.94, -4.11, 21.39], [-3.94, 1.99, 21.37], [-3.93, 0.05, 23.42], [-5.96, -6.1, 23.37], [-6.0, -5.7, 25.38], [-5.96, -3.98, 25.17], [-3.86, 1.93, 25.5], [-3.97, -8.06, 7.56], [-9.95, -2.07, 7.52], [-9.92, -1.96, 9.41], [-9.94, -0.07, 9.42], [-3.98, -6.1, 9.43], [-3.97, -8.06, 11.47], [-9.94, -2.07, 11.46], [-9.94, -1.95, 13.43], [-9.94, -0.08, 13.43], [-3.98, -6.1, 13.43], [-3.98, -8.06, 15.42], [-9.94, -2.06, 15.42], [-9.94, -1.95, 17.41], [-9.94, -0.08, 17.41], [-3.98, -6.1, 17.41], [-3.98, -8.06, 19.39], [-9.94, -2.06, 19.39], [-10.01, -1.97, 21.37], [-9.92, -0.11, 21.38], [-3.94, -6.11, 21.38], [-0.1, -0.0, 23.42], [-9.93, -2.07, 23.41], [-10.2, -2.13, 25.36], [-9.87, -0.19, 25.53], [-4.02, -6.1, 25.34], [-6.98, 2.94, 48.54], [-1.25, 0.04, 48.46], [-4.74, 1.83, 48.46], [-7.97, -4.11, 46.93], [-5.99, -0.08, 46.94], [-4.0, -1.09, 45.47], [-5.98, -5.12, 45.47], [-6.98, 2.95, 44.04], [-3.0, 0.93, 44.04], [-1.02, -0.08, 42.58], [-4.99, 1.94, 42.58], [-2.01, -2.1, 41.15], [-5.99, -0.08, 41.15], [-4.0, -1.09, 39.69], [-5.99, -5.12, 39.69], [-6.98, 2.95, 38.25], [-3.0, 0.93, 38.25], [-1.02, -0.08, 36.8], [-4.99, 1.94, 36.8], [-2.01, -2.1, 35.36], [-4.0, -6.13, 35.36], [-4.0, -1.09, 33.91], [-5.99, -5.12, 33.91], [-6.98, 2.95, 32.47], [-3.0, 0.93, 32.47], [-1.02, -0.08, 30.99], [-4.94, 2.03, 31.02], [-7.94, -4.13, 29.37], [-6.0, -0.05, 29.76], [-4.44, -1.56, 28.19], [-5.97, -5.42, 28.03], [-3.3, 0.5, 27.26], [-4.99, -3.11, 48.54], [-7.22, -1.98, 48.46], [-2.75, -4.23, 48.46], [-2.01, -2.09, 46.93], [-4.0, -6.14, 46.94], [-9.96, -3.11, 45.47], [-7.97, 0.93, 45.47], [-4.99, -3.11, 44.04], [-8.97, -1.09, 44.04], [-6.98, -2.1, 42.58], [-3.0, -4.12, 42.58], [-7.97, -4.12, 41.15], [-4.0, -6.13, 41.15], [-9.96, -3.11, 39.69], [-7.97, 0.93, 39.69], [-4.99, -3.11, 38.25], [-8.97, -1.09, 38.25], [-6.98, -2.1, 36.8], [-3.0, -4.12, 36.8], [-7.97, -4.12, 35.36], [-5.99, -0.08, 35.36], [-9.96, -3.11, 33.91], [-7.97, 0.93, 33.91], [-4.99, -3.11, 32.47], [-8.97, -1.09, 32.47], [-7.02, -2.17, 31.02], [-3.0, -4.12, 31.0], [-2.03, -2.11, 29.52], [-3.94, -6.16, 29.54], [-9.87, -2.86, 27.97], [-7.61, 1.46, 28.21], [-8.51, -0.72, 27.3]], "largest_force_eV_per_A": 0.017}, "notes_on_the_results": {"warnings": ["InAs's bare levels, and so the dipole, are those of its partly filled plane, and may be far from a real surface's. So may the line-up, where the crystals hardly bond.", "r²SCAN all but closes InAs's gap, so its edges are less sure.", "In r²SCAN's narrower gaps the two crystals' bands overlap, so charge that passes between them may make the offsets too small."]}, "run_times": ["structure search with the learned potential PET-MAD and D3 (189 atoms): 445 s on 16 vCPUs (Intel Xeon).", "r²SCAN+rVV10 potentials and edges of a bulk crystal in our DFT code, 2 runs (2 to 5 atoms): 4 to 7 s each on 16 vCPUs (AMD EPYC, Intel Xeon).", "HSE06 band edges of a bulk crystal in our DFT code, 2 runs (2 to 5 atoms): 6 to 14 s each on 16 vCPUs (AMD EPYC, Intel Xeon).", "r²SCAN+rVV10 relaxation of a slab in our DFT code, 8 runs (64 to 189 atoms): 65 to 1,772 s each on 16 vCPUs (AMD EPYC, Intel Xeon).", "r²SCAN+rVV10 single point of a slab in our DFT code, 3 runs (189 atoms): 348 to 566 s each on 60 vCPUs (AMD EPYC).", "r²SCAN+rVV10 single point of a slab in our DFT code, 4 runs (64 to 125 atoms): 105 to 300 s each on 16 vCPUs (AMD EPYC)."]}